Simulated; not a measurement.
{"series": "Thermal ALD from RhCp(CO)2 and NH3", "what_changes": "the film or its face", "about": "These values are gathered from the members' own records, and the series may have further members that aren't given here. A pair of members is compared in the methods that have both. The methods disagree on it if two put it in opposite orders, each by more than any stated margin, and it's otherwise too close to tell if one is within that margin. Signs are counted likewise. A percentage is null where the mean size is within the margin. Agreement between methods doesn't show that they're right.", "quantities": [{"quantity": "the lowest temperature at which the film grows, limited or not, in K", "methods_and_checks": ["Our own mean-field simulations of thermal ALD on one face of the film, every 25 °C from 50 to 650 °C, with rate constants from plane-wave DFT: rev-vdW-DF2's structures and vibrations, and each functional's single points. Doses are 10 Pa of the precursor for 2 s and 100 Pa of each co-reactant for 10 s. optB88-vdW is close kin to rev-vdW-DF2, and RPBE has no dispersion, which can give a molecule a false barrier to landing. The model has only the film's own surface and buries free carbon only where a quantity says so, so it can miss the decomposition that ends a real window. It assumes that by-products never return, so that an uphill cycle can run, that a dose of Si or B limits itself, and that just one layer of a compound film can react in a cycle, and mixes freely. It also assumes that H and a co-reactant's own species don't crowd the precursor's, though in DFT's layers they do. Many windows rest on that, so a note gives rev-vdW-DF2's value with shared crowding where it differs. Each cycle has its own list of steps, whose choice can change a carbon-bearing precursor's growth hundreds of times, and decide whether there is any. A full layer can jam, since a step's products need their whole size in it, which can give a false lack of growth. Growth can be very sensitive to those sizes: making one residue 7% smaller cut one cycle's a hundredfold, and giving fragments that differ only in H their own sizes, in place of one, moved some onsets by over 200 K, in several functionals alike. Growth counts as the film's where it's near its composition, the precursor doesn't go on depositing with its residues, and no one foreign solid stays favoured, with over one atom a nm² of its foreign elements on the face, through all the doses (in unlimited growth, the precursor's) of the last cycle, or of most of the last ones where they swing. One usually is after some dose, so a real film may be impure. Growth doesn't count as self-limited where a longer dose of the precursor, or of a co-reactant with Al or Zn, was found to raise the deposit steeply, to several layers. All four functionals put every checked deposition from a halide, a carbonyl or RuO4 too far uphill, by about half of its enthalpy's mean size, so a lack of growth, or etching, may be false even where they agree. This model missed our pass mark against published processes (70% of each outcome right, and temperatures within 50 K, better than guessing their median and 75% in order). So did an earlier version, whose cases guided its changes. It ran at its own doses, on flat faces, and is fitted to no case, but wasn't built blind to any. Growth counted, self-limited or not, at any temperature that the paper tried, unless one foreign solid stayed favoured. The figures are rev-vdW-DF2's. Its new cases are too few for a pass. Of 6 processes that grew the metal, it grew it in 3, but all of those are just old cases with one more dose. In 6 that grew an oxide or a nitride, it grew no metal, but nothing else either. For 7 precursors, its temperatures of decomposition were a mean 219 K from the published ones (42% of the absolute temperature; +162 K with its sign), or 120 K (23%; +40 K) if their carbon can become graphite, against 85 K for guessing their median. Many of the published ones are only upper bounds, and one is disputed. On the old cases, which are no test of the changes, it grew the metal in 19 of the 24 that did (RPBE in 4, and rev-vdW-DF2 in 2 if every adsorbate crowds every other), and wrongly in 3 of the 11 that didn't. It was off by 78 K (16%; +58 K) in 18 lowest reported temperatures of growth, against 47 K for guessing, and by 267 K (50%; +255 K) in 8 of decomposition, or 126 K (24%; +37 K) with graphite, against 86 K. Temperatures outside 50 to 650 °C count as those ends, and without graphite 9 of the 15 precursors didn't decompose below 650 °C. Most of the processes that grew the metal burn the ligands of Ru, Rh or Ir, and none confirms the model's growth from a chloride, or of a silicide or an aluminide. The model also missed our pass mark on published processes for Co, Cu, Ni, Pt, W and four nitrides, with no silicide or aluminide among them. They were listed beforehand, but the model was then changed after runs on closely related cycles, and a few weren't calculated. In rev-vdW-DF2 it grew the metal in 13 of 15 that did (7 if every adsorbate crowds every other, and 4 in RPBE), though two of those were only a Cu precursor's own decomposition. The count stayed at 13 until more of nitrogen's steps were added, which made it 14, but that came after these results had been seen, so the gain is no test. It grew the metal in just 2 of 12 more that had been set aside as poorer tests. It grew a conducting nitride in 2 of 10 that did, and only from 450 °C. Of 28 that gave an oxide, another nitride or nothing, it wrongly grew the conductor in 11 (4 with that crowding), and nothing in 14. With O₂ or O₃ as the only co-reactant, all 12 processes of Co, Cu, Ni and W really gave oxides, but it gave the metal in 7. It was off by a mean 122 K (23% of the absolute temperature; +89 K with its sign) in 11 lowest reported temperatures of growth, most of all on the nitrides, against 79 K for guessing their median. In 11 temperatures of decomposition, many only bounds and none on Cu or Ni, it was off by 264 K (51%; +264 K), or 135 K (26%; +84 K) with graphite, against 66 K. Those figures count as 650 °C the 2 that didn't grow below that, and the 7 that didn't decompose (1 with graphite)."], "members": [{"member": "Rh(100)", "note": "With shared crowding, none. The cycles already deposit from 698 K in rev-vdW-DF2 (solid C), 723 K in r²SCAN+rVV10 (solid C), 723 K in optB88-vdW (solid C) and 823 K in RPBE (solid C), and only the favouring of that solid keeps this from counting. How much of it would form wasn't calculated. As the precursor lands, a ligand already lets go of much of its hold on the metal, so its binding includes that, and its first barriers aren't those of the whole molecule. Whether a search finds such a form is partly chance, and can make similar precursors' binding differ by over 2 eV. The precursor's carbon has no sink in the model's main runs, so any that stays shuts the face, and limits the growth by assumption. A lack of deposition by the precursor alone, or a window's upper end, is therefore no sign that it's stable. In the other limit, if its carbon can also become graphite with no barrier, which may be too easy, the precursor alone first goes on depositing at 250 °C in rev-vdW-DF2. Only bare C atoms and chains become graphite, so any other fragments can jam the face, and delay that by over 100 K. Near or below the simulated amounts of C* and N*, DFT's layers rebuild the face or react, so their saturation is unsure, and a real face may go on reacting.", "rev-vdW-DF2": 773.0, "r²SCAN+rVV10": 773.0, "optB88-vdW": 798.0, "RPBE": 848.0}, {"member": "Rh(111)", "note": "None up to 923 K in RPBE. With shared crowding, none. The cycles already deposit from 823 K in RPBE (solid C), and only the favouring of that solid keeps this from counting. How much of it would form wasn't calculated. At 425 °C, in most or all of the last cycles, rev-vdW-DF2 favours solid C after RhCp(CO)2, by 1.10 eV an atom. The model keeps such atoms on top, for another dose to remove, so a real film may be less pure, or that solid. The precursor's carbon has no sink in the model's main runs, so any that stays shuts the face, and limits the growth by assumption. A lack of deposition by the precursor alone, or a window's upper end, is therefore no sign that it's stable. In the other limit, if its carbon can also become graphite with no barrier, which may be too easy, the precursor alone first goes on depositing at 400 °C in rev-vdW-DF2. Only bare C atoms and chains become graphite, so any other fragments can jam the face, and delay that by over 100 K. At 400 to 425 °C in rev-vdW-DF2; 450 °C in r²SCAN+rVV10; 400 to 425 °C in optB88-vdW the cycles don't settle, but swing, and their mean is given. Such swings need the model's uniform layer, and may not be real.", "rev-vdW-DF2": 698.0, "r²SCAN+rVV10": 723.0, "optB88-vdW": 698.0}, {"member": "Rh(211)", "note": "With shared crowding, none. The cycles already deposit from 573 K in RPBE (solid C), and only the favouring of that solid keeps this from counting. How much of it would form wasn't calculated. At 400 °C rev-vdW-DF2 favours solid C after RhCp(CO)2, by 1.15 eV an atom. The model keeps such atoms on top, for another dose to remove, so a real film may be less pure, or that solid. In the model all sites are alike, and each fragment and top has the best place that was found, so on this face every site can act as the step's edge, and the terraces have no paths of their own. As the precursor lands, a ligand already lets go of much of its hold on the metal, so its binding includes that, and its first barriers aren't those of the whole molecule. Whether a search finds such a form is partly chance, and can make similar precursors' binding differ by over 2 eV. The precursor's carbon has no sink in the model's main runs, so any that stays shuts the face, and limits the growth by assumption. A lack of deposition by the precursor alone, or a window's upper end, is therefore no sign that it's stable. In the other limit, if its carbon can also become graphite with no barrier, which may be too easy, the precursor alone first goes on depositing at 350 °C in rev-vdW-DF2. Only bare C atoms and chains become graphite, so any other fragments can jam the face, and delay that by over 100 K. At 325 °C in RPBE the cycles don't settle, but swing, and their mean is given. Such swings need the model's uniform layer, and may not be real.", "rev-vdW-DF2": 648.0, "r²SCAN+rVV10": 673.0, "optB88-vdW": 648.0, "RPBE": 623.0}], "agreement": {"margin": 25.0, "all methods but RPBE": {"on_each_member's_sign": {"agree": 3, "disagree": 0}, "on_each_pair's_order": {"agree": 3, "disagree": 0}}, "all methods": {"on_each_member's_sign": {"agree": 3, "disagree": 0}, "on_each_pair's_order": {"agree": 3, "disagree": 0}}, "r²SCAN+rVV10 against rev-vdW-DF2": {"on_each_member's_sign": {"agree": 3, "disagree": 0}, "on_each_pair's_order": {"agree": 3, "disagree": 0}, "mean_difference": 16.7, "mean_absolute_difference_as_percent_of_the_mean_size": 2.4, "mean_absolute_difference_in_changes_between_members_as_percent_of_their_mean_size": 20.0}, "optB88-vdW against rev-vdW-DF2": {"on_each_member's_sign": {"agree": 3, "disagree": 0}, "on_each_pair's_order": {"agree": 3, "disagree": 0}, "mean_difference": 8.33, "mean_absolute_difference_as_percent_of_the_mean_size": 1.2, "mean_absolute_difference_in_changes_between_members_as_percent_of_their_mean_size": 20.0}, "RPBE against rev-vdW-DF2": {"on_each_member's_sign": {"agree": 2, "disagree": 0}, "on_each_pair's_order": {"agree": 1, "disagree": 0}, "mean_difference": 25.0, "mean_absolute_difference_as_percent_of_the_mean_size": 7.0, "mean_absolute_difference_in_changes_between_members_as_percent_of_their_mean_size": 80.0}}}, {"quantity": "the lowest temperature at which one dose of the precursor by itself leaves a C atom a nm² in broken ligands, in K", "methods_and_checks": ["Our own mean-field simulations of thermal ALD on one face of the film, every 25 °C from 50 to 650 °C, with rate constants from plane-wave DFT: rev-vdW-DF2's structures and vibrations, and each functional's single points. Doses are 10 Pa of the precursor for 2 s and 100 Pa of each co-reactant for 10 s. optB88-vdW is close kin to rev-vdW-DF2, and RPBE has no dispersion, which can give a molecule a false barrier to landing. The model has only the film's own surface and buries free carbon only where a quantity says so, so it can miss the decomposition that ends a real window. It assumes that by-products never return, so that an uphill cycle can run, that a dose of Si or B limits itself, and that just one layer of a compound film can react in a cycle, and mixes freely. It also assumes that H and a co-reactant's own species don't crowd the precursor's, though in DFT's layers they do. Many windows rest on that, so a note gives rev-vdW-DF2's value with shared crowding where it differs. Each cycle has its own list of steps, whose choice can change a carbon-bearing precursor's growth hundreds of times, and decide whether there is any. A full layer can jam, since a step's products need their whole size in it, which can give a false lack of growth. Growth can be very sensitive to those sizes: making one residue 7% smaller cut one cycle's a hundredfold, and giving fragments that differ only in H their own sizes, in place of one, moved some onsets by over 200 K, in several functionals alike. Growth counts as the film's where it's near its composition, the precursor doesn't go on depositing with its residues, and no one foreign solid stays favoured, with over one atom a nm² of its foreign elements on the face, through all the doses (in unlimited growth, the precursor's) of the last cycle, or of most of the last ones where they swing. One usually is after some dose, so a real film may be impure. Growth doesn't count as self-limited where a longer dose of the precursor, or of a co-reactant with Al or Zn, was found to raise the deposit steeply, to several layers. All four functionals put every checked deposition from a halide, a carbonyl or RuO4 too far uphill, by about half of its enthalpy's mean size, so a lack of growth, or etching, may be false even where they agree. This model missed our pass mark against published processes (70% of each outcome right, and temperatures within 50 K, better than guessing their median and 75% in order). So did an earlier version, whose cases guided its changes. It ran at its own doses, on flat faces, and is fitted to no case, but wasn't built blind to any. Growth counted, self-limited or not, at any temperature that the paper tried, unless one foreign solid stayed favoured. The figures are rev-vdW-DF2's. Its new cases are too few for a pass. Of 6 processes that grew the metal, it grew it in 3, but all of those are just old cases with one more dose. In 6 that grew an oxide or a nitride, it grew no metal, but nothing else either. For 7 precursors, its temperatures of decomposition were a mean 219 K from the published ones (42% of the absolute temperature; +162 K with its sign), or 120 K (23%; +40 K) if their carbon can become graphite, against 85 K for guessing their median. Many of the published ones are only upper bounds, and one is disputed. On the old cases, which are no test of the changes, it grew the metal in 19 of the 24 that did (RPBE in 4, and rev-vdW-DF2 in 2 if every adsorbate crowds every other), and wrongly in 3 of the 11 that didn't. It was off by 78 K (16%; +58 K) in 18 lowest reported temperatures of growth, against 47 K for guessing, and by 267 K (50%; +255 K) in 8 of decomposition, or 126 K (24%; +37 K) with graphite, against 86 K. Temperatures outside 50 to 650 °C count as those ends, and without graphite 9 of the 15 precursors didn't decompose below 650 °C. Most of the processes that grew the metal burn the ligands of Ru, Rh or Ir, and none confirms the model's growth from a chloride, or of a silicide or an aluminide. The model also missed our pass mark on published processes for Co, Cu, Ni, Pt, W and four nitrides, with no silicide or aluminide among them. They were listed beforehand, but the model was then changed after runs on closely related cycles, and a few weren't calculated. In rev-vdW-DF2 it grew the metal in 13 of 15 that did (7 if every adsorbate crowds every other, and 4 in RPBE), though two of those were only a Cu precursor's own decomposition. The count stayed at 13 until more of nitrogen's steps were added, which made it 14, but that came after these results had been seen, so the gain is no test. It grew the metal in just 2 of 12 more that had been set aside as poorer tests. It grew a conducting nitride in 2 of 10 that did, and only from 450 °C. Of 28 that gave an oxide, another nitride or nothing, it wrongly grew the conductor in 11 (4 with that crowding), and nothing in 14. With O₂ or O₃ as the only co-reactant, all 12 processes of Co, Cu, Ni and W really gave oxides, but it gave the metal in 7. It was off by a mean 122 K (23% of the absolute temperature; +89 K with its sign) in 11 lowest reported temperatures of growth, most of all on the nitrides, against 79 K for guessing their median. In 11 temperatures of decomposition, many only bounds and none on Cu or Ni, it was off by 264 K (51%; +264 K), or 135 K (26%; +84 K) with graphite, against 66 K. Those figures count as 650 °C the 2 that didn't grow below that, and the 7 that didn't decompose (1 with graphite)."], "members": [{"member": "Rh(100)", "note": "Perhaps lower in rev-vdW-DF2 and RPBE. As the precursor lands, a ligand already lets go of much of its hold on the metal, so its binding includes that, and its first barriers aren't those of the whole molecule. Whether a search finds such a form is partly chance, and can make similar precursors' binding differ by over 2 eV. The precursor's carbon has no sink in the model's main runs, so any that stays shuts the face, and limits the growth by assumption. A lack of deposition by the precursor alone, or a window's upper end, is therefore no sign that it's stable. In the other limit, if its carbon can also become graphite with no barrier, which may be too easy, the precursor alone first goes on depositing at 250 °C in rev-vdW-DF2. Only bare C atoms and chains become graphite, so any other fragments can jam the face, and delay that by over 100 K. Near or below the simulated amounts of C*, DFT's layers rebuild the face or react, so their saturation is unsure, and a real face may go on reacting.", "rev-vdW-DF2": 323.0, "r²SCAN+rVV10": 348.0, "optB88-vdW": 348.0, "RPBE": 323.0}, {"member": "Rh(111)", "note": "With shared crowding, 373 K. The precursor's carbon has no sink in the model's main runs, so any that stays shuts the face, and limits the growth by assumption. A lack of deposition by the precursor alone, or a window's upper end, is therefore no sign that it's stable. In the other limit, if its carbon can also become graphite with no barrier, which may be too easy, the precursor alone first goes on depositing at 400 °C in rev-vdW-DF2. Only bare C atoms and chains become graphite, so any other fragments can jam the face, and delay that by over 100 K.", "rev-vdW-DF2": 348.0, "r²SCAN+rVV10": 348.0, "optB88-vdW": 373.0, "RPBE": 373.0}, {"member": "Rh(211)", "note": "Perhaps lower in rev-vdW-DF2, r²SCAN+rVV10 and optB88-vdW. In the model all sites are alike, and each fragment and top has the best place that was found, so on this face every site can act as the step's edge, and the terraces have no paths of their own. As the precursor lands, a ligand already lets go of much of its hold on the metal, so its binding includes that, and its first barriers aren't those of the whole molecule. Whether a search finds such a form is partly chance, and can make similar precursors' binding differ by over 2 eV. The precursor's carbon has no sink in the model's main runs, so any that stays shuts the face, and limits the growth by assumption. A lack of deposition by the precursor alone, or a window's upper end, is therefore no sign that it's stable. In the other limit, if its carbon can also become graphite with no barrier, which may be too easy, the precursor alone first goes on depositing at 350 °C in rev-vdW-DF2. Only bare C atoms and chains become graphite, so any other fragments can jam the face, and delay that by over 100 K.", "rev-vdW-DF2": 323.0, "r²SCAN+rVV10": 323.0, "optB88-vdW": 323.0, "RPBE": 373.0}], "agreement": {"margin": 25.0, "all methods but RPBE": {"on_each_member's_sign": {"agree": 3, "disagree": 0}, "on_each_pair's_order": {"agree": 0, "disagree": 0, "too_close_to_tell": 3}}, "all methods": {"on_each_member's_sign": {"agree": 3, "disagree": 0}, "on_each_pair's_order": {"agree": 0, "disagree": 0, "too_close_to_tell": 3}}, "r²SCAN+rVV10 against rev-vdW-DF2": {"on_each_member's_sign": {"agree": 3, "disagree": 0}, "on_each_pair's_order": {"agree": 0, "disagree": 0, "too_close_to_tell": 3}, "mean_difference": 8.33, "mean_absolute_difference_as_percent_of_the_mean_size": 2.5, "mean_absolute_difference_in_changes_between_members_as_percent_of_their_mean_size": null}, "optB88-vdW against rev-vdW-DF2": {"on_each_member's_sign": {"agree": 3, "disagree": 0}, "on_each_pair's_order": {"agree": 0, "disagree": 0, "too_close_to_tell": 3}, "mean_difference": 16.7, "mean_absolute_difference_as_percent_of_the_mean_size": 5.0, "mean_absolute_difference_in_changes_between_members_as_percent_of_their_mean_size": null}, "RPBE against rev-vdW-DF2": {"on_each_member's_sign": {"agree": 3, "disagree": 0}, "on_each_pair's_order": {"agree": 0, "disagree": 0, "too_close_to_tell": 3}, "mean_difference": 25.0, "mean_absolute_difference_as_percent_of_the_mean_size": 7.5, "mean_absolute_difference_in_changes_between_members_as_percent_of_their_mean_size": null}}}, {"quantity": "the lowest temperature at which the precursor by itself goes on depositing if its carbon can also become graphite with no barrier, in K", "methods_and_checks": ["Our own mean-field simulations of thermal ALD on one face of the film, every 25 °C from 50 to 650 °C, with rate constants from plane-wave DFT: rev-vdW-DF2's structures and vibrations, and each functional's single points. Doses are 10 Pa of the precursor for 2 s and 100 Pa of each co-reactant for 10 s. optB88-vdW is close kin to rev-vdW-DF2, and RPBE has no dispersion, which can give a molecule a false barrier to landing. The model has only the film's own surface and buries free carbon only where a quantity says so, so it can miss the decomposition that ends a real window. It assumes that by-products never return, so that an uphill cycle can run, that a dose of Si or B limits itself, and that just one layer of a compound film can react in a cycle, and mixes freely. It also assumes that H and a co-reactant's own species don't crowd the precursor's, though in DFT's layers they do. Many windows rest on that, so a note gives rev-vdW-DF2's value with shared crowding where it differs. Each cycle has its own list of steps, whose choice can change a carbon-bearing precursor's growth hundreds of times, and decide whether there is any. A full layer can jam, since a step's products need their whole size in it, which can give a false lack of growth. Growth can be very sensitive to those sizes: making one residue 7% smaller cut one cycle's a hundredfold, and giving fragments that differ only in H their own sizes, in place of one, moved some onsets by over 200 K, in several functionals alike. Growth counts as the film's where it's near its composition, the precursor doesn't go on depositing with its residues, and no one foreign solid stays favoured, with over one atom a nm² of its foreign elements on the face, through all the doses (in unlimited growth, the precursor's) of the last cycle, or of most of the last ones where they swing. One usually is after some dose, so a real film may be impure. Growth doesn't count as self-limited where a longer dose of the precursor, or of a co-reactant with Al or Zn, was found to raise the deposit steeply, to several layers. All four functionals put every checked deposition from a halide, a carbonyl or RuO4 too far uphill, by about half of its enthalpy's mean size, so a lack of growth, or etching, may be false even where they agree. This model missed our pass mark against published processes (70% of each outcome right, and temperatures within 50 K, better than guessing their median and 75% in order). So did an earlier version, whose cases guided its changes. It ran at its own doses, on flat faces, and is fitted to no case, but wasn't built blind to any. Growth counted, self-limited or not, at any temperature that the paper tried, unless one foreign solid stayed favoured. The figures are rev-vdW-DF2's. Its new cases are too few for a pass. Of 6 processes that grew the metal, it grew it in 3, but all of those are just old cases with one more dose. In 6 that grew an oxide or a nitride, it grew no metal, but nothing else either. For 7 precursors, its temperatures of decomposition were a mean 219 K from the published ones (42% of the absolute temperature; +162 K with its sign), or 120 K (23%; +40 K) if their carbon can become graphite, against 85 K for guessing their median. Many of the published ones are only upper bounds, and one is disputed. On the old cases, which are no test of the changes, it grew the metal in 19 of the 24 that did (RPBE in 4, and rev-vdW-DF2 in 2 if every adsorbate crowds every other), and wrongly in 3 of the 11 that didn't. It was off by 78 K (16%; +58 K) in 18 lowest reported temperatures of growth, against 47 K for guessing, and by 267 K (50%; +255 K) in 8 of decomposition, or 126 K (24%; +37 K) with graphite, against 86 K. Temperatures outside 50 to 650 °C count as those ends, and without graphite 9 of the 15 precursors didn't decompose below 650 °C. Most of the processes that grew the metal burn the ligands of Ru, Rh or Ir, and none confirms the model's growth from a chloride, or of a silicide or an aluminide. The model also missed our pass mark on published processes for Co, Cu, Ni, Pt, W and four nitrides, with no silicide or aluminide among them. They were listed beforehand, but the model was then changed after runs on closely related cycles, and a few weren't calculated. In rev-vdW-DF2 it grew the metal in 13 of 15 that did (7 if every adsorbate crowds every other, and 4 in RPBE), though two of those were only a Cu precursor's own decomposition. The count stayed at 13 until more of nitrogen's steps were added, which made it 14, but that came after these results had been seen, so the gain is no test. It grew the metal in just 2 of 12 more that had been set aside as poorer tests. It grew a conducting nitride in 2 of 10 that did, and only from 450 °C. Of 28 that gave an oxide, another nitride or nothing, it wrongly grew the conductor in 11 (4 with that crowding), and nothing in 14. With O₂ or O₃ as the only co-reactant, all 12 processes of Co, Cu, Ni and W really gave oxides, but it gave the metal in 7. It was off by a mean 122 K (23% of the absolute temperature; +89 K with its sign) in 11 lowest reported temperatures of growth, most of all on the nitrides, against 79 K for guessing their median. In 11 temperatures of decomposition, many only bounds and none on Cu or Ni, it was off by 264 K (51%; +264 K), or 135 K (26%; +84 K) with graphite, against 66 K. Those figures count as 650 °C the 2 that didn't grow below that, and the 7 that didn't decompose (1 with graphite)."], "members": [{"member": "Rh(100)", "note": "As the precursor lands, a ligand already lets go of much of its hold on the metal, so its binding includes that, and its first barriers aren't those of the whole molecule. Whether a search finds such a form is partly chance, and can make similar precursors' binding differ by over 2 eV. The precursor's carbon has no sink in the model's main runs, so any that stays shuts the face, and limits the growth by assumption. A lack of deposition by the precursor alone, or a window's upper end, is therefore no sign that it's stable. In the other limit, if its carbon can also become graphite with no barrier, which may be too easy, the precursor alone first goes on depositing at 250 °C in rev-vdW-DF2. Only bare C atoms and chains become graphite, so any other fragments can jam the face, and delay that by over 100 K. Near or below the simulated amounts of C*, DFT's layers rebuild the face or react, so their saturation is unsure, and a real face may go on reacting.", "rev-vdW-DF2": 523.0, "r²SCAN+rVV10": 548.0, "optB88-vdW": 498.0, "RPBE": 498.0}, {"member": "Rh(111)", "note": "The precursor's carbon has no sink in the model's main runs, so any that stays shuts the face, and limits the growth by assumption. A lack of deposition by the precursor alone, or a window's upper end, is therefore no sign that it's stable. In the other limit, if its carbon can also become graphite with no barrier, which may be too easy, the precursor alone first goes on depositing at 400 °C in rev-vdW-DF2. Only bare C atoms and chains become graphite, so any other fragments can jam the face, and delay that by over 100 K.", "rev-vdW-DF2": 673.0, "r²SCAN+rVV10": 673.0, "optB88-vdW": 673.0, "RPBE": 598.0}, {"member": "Rh(211)", "note": "With shared crowding, 498 K. In the model all sites are alike, and each fragment and top has the best place that was found, so on this face every site can act as the step's edge, and the terraces have no paths of their own. As the precursor lands, a ligand already lets go of much of its hold on the metal, so its binding includes that, and its first barriers aren't those of the whole molecule. Whether a search finds such a form is partly chance, and can make similar precursors' binding differ by over 2 eV. The precursor's carbon has no sink in the model's main runs, so any that stays shuts the face, and limits the growth by assumption. A lack of deposition by the precursor alone, or a window's upper end, is therefore no sign that it's stable. In the other limit, if its carbon can also become graphite with no barrier, which may be too easy, the precursor alone first goes on depositing at 350 °C in rev-vdW-DF2. Only bare C atoms and chains become graphite, so any other fragments can jam the face, and delay that by over 100 K.", "rev-vdW-DF2": 623.0, "r²SCAN+rVV10": 673.0, "optB88-vdW": 623.0, "RPBE": 573.0}], "agreement": {"margin": 25.0, "all methods but RPBE": {"on_each_member's_sign": {"agree": 3, "disagree": 0}, "on_each_pair's_order": {"agree": 2, "disagree": 0, "too_close_to_tell": 1}}, "all methods": {"on_each_member's_sign": {"agree": 3, "disagree": 0}, "on_each_pair's_order": {"agree": 2, "disagree": 0, "too_close_to_tell": 1}}, "r²SCAN+rVV10 against rev-vdW-DF2": {"on_each_member's_sign": {"agree": 3, "disagree": 0}, "on_each_pair's_order": {"agree": 2, "disagree": 0, "too_close_to_tell": 1}, "mean_difference": 25.0, "mean_absolute_difference_as_percent_of_the_mean_size": 4.1, "mean_absolute_difference_in_changes_between_members_as_percent_of_their_mean_size": 33.3}, "optB88-vdW against rev-vdW-DF2": {"on_each_member's_sign": {"agree": 3, "disagree": 0}, "on_each_pair's_order": {"agree": 3, "disagree": 0}, "mean_difference": -8.33, "mean_absolute_difference_as_percent_of_the_mean_size": 1.4, "mean_absolute_difference_in_changes_between_members_as_percent_of_their_mean_size": 16.7}, "RPBE against rev-vdW-DF2": {"on_each_member's_sign": {"agree": 3, "disagree": 0}, "on_each_pair's_order": {"agree": 2, "disagree": 0, "too_close_to_tell": 1}, "mean_difference": -50.0, "mean_absolute_difference_as_percent_of_the_mean_size": 8.2, "mean_absolute_difference_in_changes_between_members_as_percent_of_their_mean_size": 33.3}}}, {"quantity": "the width of the film's window of self-limited growth up to 400 °C, in K (25 for each temperature in it)", "methods_and_checks": ["Our own mean-field simulations of thermal ALD on one face of the film, every 25 °C from 50 to 650 °C, with rate constants from plane-wave DFT: rev-vdW-DF2's structures and vibrations, and each functional's single points. Doses are 10 Pa of the precursor for 2 s and 100 Pa of each co-reactant for 10 s. optB88-vdW is close kin to rev-vdW-DF2, and RPBE has no dispersion, which can give a molecule a false barrier to landing. The model has only the film's own surface and buries free carbon only where a quantity says so, so it can miss the decomposition that ends a real window. It assumes that by-products never return, so that an uphill cycle can run, that a dose of Si or B limits itself, and that just one layer of a compound film can react in a cycle, and mixes freely. It also assumes that H and a co-reactant's own species don't crowd the precursor's, though in DFT's layers they do. Many windows rest on that, so a note gives rev-vdW-DF2's value with shared crowding where it differs. Each cycle has its own list of steps, whose choice can change a carbon-bearing precursor's growth hundreds of times, and decide whether there is any. A full layer can jam, since a step's products need their whole size in it, which can give a false lack of growth. Growth can be very sensitive to those sizes: making one residue 7% smaller cut one cycle's a hundredfold, and giving fragments that differ only in H their own sizes, in place of one, moved some onsets by over 200 K, in several functionals alike. Growth counts as the film's where it's near its composition, the precursor doesn't go on depositing with its residues, and no one foreign solid stays favoured, with over one atom a nm² of its foreign elements on the face, through all the doses (in unlimited growth, the precursor's) of the last cycle, or of most of the last ones where they swing. One usually is after some dose, so a real film may be impure. Growth doesn't count as self-limited where a longer dose of the precursor, or of a co-reactant with Al or Zn, was found to raise the deposit steeply, to several layers. All four functionals put every checked deposition from a halide, a carbonyl or RuO4 too far uphill, by about half of its enthalpy's mean size, so a lack of growth, or etching, may be false even where they agree. This model missed our pass mark against published processes (70% of each outcome right, and temperatures within 50 K, better than guessing their median and 75% in order). So did an earlier version, whose cases guided its changes. It ran at its own doses, on flat faces, and is fitted to no case, but wasn't built blind to any. Growth counted, self-limited or not, at any temperature that the paper tried, unless one foreign solid stayed favoured. The figures are rev-vdW-DF2's. Its new cases are too few for a pass. Of 6 processes that grew the metal, it grew it in 3, but all of those are just old cases with one more dose. In 6 that grew an oxide or a nitride, it grew no metal, but nothing else either. For 7 precursors, its temperatures of decomposition were a mean 219 K from the published ones (42% of the absolute temperature; +162 K with its sign), or 120 K (23%; +40 K) if their carbon can become graphite, against 85 K for guessing their median. Many of the published ones are only upper bounds, and one is disputed. On the old cases, which are no test of the changes, it grew the metal in 19 of the 24 that did (RPBE in 4, and rev-vdW-DF2 in 2 if every adsorbate crowds every other), and wrongly in 3 of the 11 that didn't. It was off by 78 K (16%; +58 K) in 18 lowest reported temperatures of growth, against 47 K for guessing, and by 267 K (50%; +255 K) in 8 of decomposition, or 126 K (24%; +37 K) with graphite, against 86 K. Temperatures outside 50 to 650 °C count as those ends, and without graphite 9 of the 15 precursors didn't decompose below 650 °C. Most of the processes that grew the metal burn the ligands of Ru, Rh or Ir, and none confirms the model's growth from a chloride, or of a silicide or an aluminide. The model also missed our pass mark on published processes for Co, Cu, Ni, Pt, W and four nitrides, with no silicide or aluminide among them. They were listed beforehand, but the model was then changed after runs on closely related cycles, and a few weren't calculated. In rev-vdW-DF2 it grew the metal in 13 of 15 that did (7 if every adsorbate crowds every other, and 4 in RPBE), though two of those were only a Cu precursor's own decomposition. The count stayed at 13 until more of nitrogen's steps were added, which made it 14, but that came after these results had been seen, so the gain is no test. It grew the metal in just 2 of 12 more that had been set aside as poorer tests. It grew a conducting nitride in 2 of 10 that did, and only from 450 °C. Of 28 that gave an oxide, another nitride or nothing, it wrongly grew the conductor in 11 (4 with that crowding), and nothing in 14. With O₂ or O₃ as the only co-reactant, all 12 processes of Co, Cu, Ni and W really gave oxides, but it gave the metal in 7. It was off by a mean 122 K (23% of the absolute temperature; +89 K with its sign) in 11 lowest reported temperatures of growth, most of all on the nitrides, against 79 K for guessing their median. In 11 temperatures of decomposition, many only bounds and none on Cu or Ni, it was off by 264 K (51%; +264 K), or 135 K (26%; +84 K) with graphite, against 66 K. Those figures count as 650 °C the 2 that didn't grow below that, and the 7 that didn't decompose (1 with graphite)."], "members": [{"member": "Rh(100)", "note": "As the precursor lands, a ligand already lets go of much of its hold on the metal, so its binding includes that, and its first barriers aren't those of the whole molecule. Whether a search finds such a form is partly chance, and can make similar precursors' binding differ by over 2 eV. The precursor's carbon has no sink in the model's main runs, so any that stays shuts the face, and limits the growth by assumption. A lack of deposition by the precursor alone, or a window's upper end, is therefore no sign that it's stable. In the other limit, if its carbon can also become graphite with no barrier, which may be too easy, the precursor alone first goes on depositing at 250 °C in rev-vdW-DF2. Only bare C atoms and chains become graphite, so any other fragments can jam the face, and delay that by over 100 K. Near or below the simulated amounts of C* and N*, DFT's layers rebuild the face or react, so their saturation is unsure, and a real face may go on reacting.", "rev-vdW-DF2": 0.0, "r²SCAN+rVV10": 0.0, "optB88-vdW": 0.0, "RPBE": 0.0}, {"member": "Rh(111)", "note": "The precursor's carbon has no sink in the model's main runs, so any that stays shuts the face, and limits the growth by assumption. A lack of deposition by the precursor alone, or a window's upper end, is therefore no sign that it's stable. In the other limit, if its carbon can also become graphite with no barrier, which may be too easy, the precursor alone first goes on depositing at 400 °C in rev-vdW-DF2. Only bare C atoms and chains become graphite, so any other fragments can jam the face, and delay that by over 100 K. At 400 to 425 °C in rev-vdW-DF2; 450 °C in r²SCAN+rVV10; 400 to 425 °C in optB88-vdW the cycles don't settle, but swing, and their mean is given. Such swings need the model's uniform layer, and may not be real.", "rev-vdW-DF2": 0.0, "r²SCAN+rVV10": 0.0, "optB88-vdW": 0.0, "RPBE": 0.0}, {"member": "Rh(211)", "note": "With shared crowding, 0 K. The precursor's own deposition leaves 0 K of rev-vdW-DF2's window if its carbon can also become graphite with no barrier. At 400 °C rev-vdW-DF2 favours solid C after RhCp(CO)2, by 1.15 eV an atom. The model keeps such atoms on top, for another dose to remove, so a real film may be less pure, or that solid. In the model all sites are alike, and each fragment and top has the best place that was found, so on this face every site can act as the step's edge, and the terraces have no paths of their own. As the precursor lands, a ligand already lets go of much of its hold on the metal, so its binding includes that, and its first barriers aren't those of the whole molecule. Whether a search finds such a form is partly chance, and can make similar precursors' binding differ by over 2 eV. The precursor's carbon has no sink in the model's main runs, so any that stays shuts the face, and limits the growth by assumption. A lack of deposition by the precursor alone, or a window's upper end, is therefore no sign that it's stable. In the other limit, if its carbon can also become graphite with no barrier, which may be too easy, the precursor alone first goes on depositing at 350 °C in rev-vdW-DF2. Only bare C atoms and chains become graphite, so any other fragments can jam the face, and delay that by over 100 K. At 325 °C in RPBE the cycles don't settle, but swing, and their mean is given. Such swings need the model's uniform layer, and may not be real.", "rev-vdW-DF2": 50.0, "r²SCAN+rVV10": 25.0, "optB88-vdW": 50.0, "RPBE": 75.0}], "agreement": {"margin": 25.0, "all methods but RPBE": {"on_each_member's_sign": {"agree": 0, "disagree": 0, "too_close_to_tell": 3}, "on_each_pair's_order": {"agree": 0, "disagree": 0, "too_close_to_tell": 3}}, "all methods": {"on_each_member's_sign": {"agree": 0, "disagree": 0, "too_close_to_tell": 3}, "on_each_pair's_order": {"agree": 0, "disagree": 0, "too_close_to_tell": 3}}, "r²SCAN+rVV10 against rev-vdW-DF2": {"on_each_member's_sign": {"agree": 0, "disagree": 0, "too_close_to_tell": 3}, "on_each_pair's_order": {"agree": 0, "disagree": 0, "too_close_to_tell": 3}, "mean_difference": -8.33, "mean_absolute_difference_as_percent_of_the_mean_size": null, "mean_absolute_difference_in_changes_between_members_as_percent_of_their_mean_size": 50.0}, "optB88-vdW against rev-vdW-DF2": {"on_each_member's_sign": {"agree": 1, "disagree": 0, "too_close_to_tell": 2}, "on_each_pair's_order": {"agree": 2, "disagree": 0, "too_close_to_tell": 1}, "mean_difference": 0.0, "mean_absolute_difference_as_percent_of_the_mean_size": null, "mean_absolute_difference_in_changes_between_members_as_percent_of_their_mean_size": 0.0}, "RPBE against rev-vdW-DF2": {"on_each_member's_sign": {"agree": 1, "disagree": 0, "too_close_to_tell": 2}, "on_each_pair's_order": {"agree": 2, "disagree": 0, "too_close_to_tell": 1}, "mean_difference": 8.33, "mean_absolute_difference_as_percent_of_the_mean_size": null, "mean_absolute_difference_in_changes_between_members_as_percent_of_their_mean_size": 50.0}}}]}